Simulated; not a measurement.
{"formula": "InMo4S8", "space_group": "F-43m", "property": "orbital make-up of the electronic states", "method": {"name": "r²SCAN, with Löwdin's projections of the states", "program": "our DFT code", "known_error": "In our tests on 61 crystals, our DFT code and VASP agreed within 0.05 eV on a centre and 1 point on a share nine times in ten, but another choice of orbitals often changes a share by 10 to 60% of itself, and typically moves a centre by 0.1 eV, or by 0.3 for an early metal's d and 0.7 for a metal's p."}, "notes": ["Our DFT code projects the states on free atoms' orbitals, made orthogonal by Löwdin's method, and our own script averages over energy, so counts and shares are approximate.", "A shell's centre is the mean energy of the middle 80% of its filled states, over all its element's atoms, and its marks are the means around their 10% and 90% points. Its count includes its share of the bonds, so a formally empty shell has one too.", "Energies are from the valence-band top, and states are counted down to −17 eV. A shell may have gaps between its marks, so its centre is a mean and needn't be a level. Weight in a distant band can pull a mark far out, and the centre too.", "The shares of the highest filled and the lowest empty state are means over any states that are degenerate with them. Those within 0.3 eV can differ, since a flatter band nearby can outweigh that state.", "The rest of the states lies in shells that aren't named, such as most elements' outer s, or in no orbital, as between the atoms. Most metals' empty p shells aren't projected on, so their neighbours' counts and shares take in part of that weight.", "These states are calculated without spin–orbit coupling, which would split In 5p.", "The remaining notes are on the crystal's structure and ground state.", "r²SCAN can choose the wrong magnetic order, or give one to a crystal that really has none."], "caution": "The crystal's structure or ground state is in some doubt; see the notes after the results.", "values": {"filled_shells": {"In 5s": {"electrons_per_atom": 0.9, "centre_eV": -7.33, "lower_mark_eV": -13.8, "upper_mark_eV": -3.1}, "In 5p": {"electrons_per_atom": 1.6, "centre_eV": null, "lower_mark_eV": null, "upper_mark_eV": -1.7}, "Mo 4d": {"electrons_per_atom": 5.1, "centre_eV": -2.79, "lower_mark_eV": null, "upper_mark_eV": -0.2}, "S 3p": {"electrons_per_atom": 4.4, "centre_eV": -3.63, "lower_mark_eV": -5.7, "upper_mark_eV": -1.6}}, "shares_within_0.3_eV_of_the_valence_band_top_percent": {"Mo 4d": 79, "S 3p": 16, "In 5p": 1, "the rest": 5}, "shares_within_0.3_eV_of_the_conduction_band_bottom_percent": {"Mo 4d": 81, "S 3p": 13, "In 5p": 1, "the rest": 5}, "shares_of_the_highest_filled_state_percent": {"Mo 4d": 76, "S 3p": 17, "In 5p": 1, "the rest": 6}, "shares_of_the_lowest_empty_state_percent": {"Mo 4d": 83, "S 3p": 12, "In 5p": 1, "the rest": 4}, "other_spins_edge_below_the_valence_band_top_eV": 0.05, "other_spins_edge_above_the_conduction_band_bottom_eV": 0.79, "top_and_bottom_have_opposite_spins": false}, "structure": {"cell": {"a": 9.938}, "sites": [["In", "4a", 0, 0, 0], ["Mo", "16e", 0.3989, 0.3989, 0.3989], ["S", "16e", 0.1407, 0.1407, 0.1407], ["S", "16e", 0.6313, 0.6313, 0.6313]], "relaxed_in": "r²SCAN", "starting_structure": "a guess, made by putting other elements into a known structure and scaling its cell"}, "ground_state": {"method": "r²SCAN", "program": "our DFT code", "energy_above_hull_meV_per_atom": 15, "magnetic_order": "ferromagnetic", "kind_of_order_is_decided_in_this_method": false}, "notes_on_the_results": {"notes": ["Part of In 5p lies far down, among the s bands, which pull its lower mark down to −13.7 eV, and can pull its centre too, which comes out at −6.84 eV, so neither is given as a value.", "Part of Mo 4d lies far down, among the s bands, which pull its lower mark down to −7.5 eV, so that isn't given as a value.", "The remaining notes are on the crystal's structure and ground state.", "The magnetic order is undecided, since the lowest states are too close to rank with confidence.", "A distortion to a lower symmetry strains the crystal by up to 1.3% and shifts atoms by up to 0.05 Å, which is averaged out in the structure that is given. Before that averaging, 3/4 of Mo has 6 S at 2.34 to 2.63 Å and 1/4 has 6 S (3 at 2.36 and 3 at 2.64 Å). Without that distortion it may have no gap.", "In r²SCAN, a gap as narrow as this crystal's is often half the real one, or less.", "The search for the ground state also went on from the structure and moments of another calculation of this crystal, which had ended lower than its usual starts, and whose times aren't counted here. That calculation began from its own structure, in space group F-43m, which may have been a measured one."]}, "run_times": {"this_property": ["Our DFT code, r²SCAN single point with density of states (13 atoms, 5×5×5 k-mesh, 10×10×10 k-mesh for the density of states, spin-polarised): 5.0 min on 4 vCPUs (Intel Xeon)."]}}